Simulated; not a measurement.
{"property": "migration barrier, by several methods", "host": "ZnO", "host_structure": "wurtzite", "defect": "vacancy of O", "charge": 2, "unpaired_electrons": 0, "definition": "One hop of an atom of O into the fully charged vacancy, over the second shortest distance between two sites of that element (in r²SCAN's perfect crystal, 3.24 Å), counted from the lower of its two ends. It had one elastic band, and no other path or form was sought, so it needn't be the barrier to long-range diffusion. That charge needn't be the stable one. This hop runs at 90° to the c axis, which lies along z.", "in_every_method": "The structures are r²SCAN's, in fixed supercells on the host's r²SCAN lattice, and the other methods' values are at those. A method shares the doubts of those that it builds on. There is no zero-point, thermal or spin–orbit term, and the two functionals have no added dispersion term. The supercells have no spin polarisation. A charged cell has a uniform background, and no correction, which would nearly cancel in a barrier.", "check_against_measurements": "The measured barriers were in cubic halides, LiH, MgO and SrTiO₃, and all but one were under 1 eV, so they say little of other oxides, nitrides or higher charges, whose errors may be several times as large.", "methods": [{"method": "r²SCAN", "program": "dft", "how": "Plane-wave PAW DFT at 520 eV, in 300 sites. The structures were relaxed with one mean-value k-point, and the value is from single points with 2×2×2 k-points.", "known_error": "It missed 18 measured barriers of vacancies in simple salts and oxides by 0.10 eV on average (at worst 0.34 too low).", "barrier_eV": 1.25, "energies_of_the_band's_images_as_relaxed_eV": [0.0, 0.45, 1.01, 1.25, 1.0, 0.44, 0.0]}, {"method": "HSE06", "program": "dft", "how": "r²SCAN's value, plus the change from r²SCAN to HSE06 in self-consistent single points, in 96 sites at 520 eV with 2×2×2 k-points.", "known_error": "It missed 18 measured barriers of vacancies in simple salts and oxides by 0.12 eV on average (at worst 0.38 too low).", "barrier_eV": 1.34}, {"method": "RPA+ on r²SCAN's orbitals", "program": "dft", "how": "r²SCAN's value, plus the change from r²SCAN to exact exchange with random-phase correlation and a local short-range correction, evaluated once on r²SCAN's orbitals. That is for the whole cell of 96 sites at 500 eV, without the cores' correlation, at the one k-point (½, ½, 0).", "known_error": "It missed 18 measured barriers of vacancies in simple salts and oxides by 0.09 eV on average (at worst 0.33 too low). Another k-point moved its change by up to 0.24 eV in a test with a small gap, and by 0.03 or less in four others.", "barrier_eV": 1.31, "each_run_with_its_scf": ["30.6 minutes on 32 vCPUs, with 26 GiB", "31.0 minutes on 32 vCPUs, with 26 GiB"]}, {"method": "RPA+ on HSE06's orbitals", "program": "dft", "how": "HSE06's value, plus the change from HSE06 to exact exchange with random-phase correlation and a local short-range correction, evaluated once on HSE06's orbitals. That is for the whole cell of 96 sites at 500 eV, without the cores' correlation, at the one k-point (½, ½, 0).", "known_error": "It missed 18 measured barriers of vacancies in simple salts and oxides by 0.09 eV on average (at worst 0.34 too low). Other k-points moved its change by up to 0.05 eV in five hops in Si and Ge.", "barrier_eV": 1.33, "each_run_with_its_scf": ["39.6 minutes on 32 vCPUs, with 34 GiB", "35.4 minutes on 32 vCPUs, with 34 GiB"]}, {"method": "CCSD(T) embedded in RPA+", "program": "dft", "how": "The value in RPA+ on HSE06's orbitals, plus the change when coupled cluster with singles, doubles and perturbative triples replaces it for 58 electrons on and around 1 O and 5 Zn, in the same cell and at the same k-point. It keeps about 8 to 11 virtual natural orbitals for each occupied one, with an MP2 correction for more. The rest of the crystal stays in RPA+.", "known_error": "It missed 18 measured barriers of vacancies in simple salts and oxides by 0.09 eV on average (at worst 0.34 too low). A larger region or more virtual orbitals moved it by up to 0.03 eV in five simple closed-shell hops.", "barrier_eV": 1.36, "each_run_with_its_scf_and_rpa": ["83.8 minutes on 32 vCPUs, with 39 GiB", "79.3 minutes on 32 vCPUs, with 39 GiB"]}], "warnings_in_those_runs": {"correlation_precision": "With these settings, the correlated method runs partly below double precision."}, "structures": {"about": "r²SCAN's places in the smaller cell, in Å, of the atoms near the change, at the minimum and then at the saddle, where like atoms are paired by nearness. A star marks CCSD(T)'s region.", "unit_cell_ang": [[3.235, 0.0, 0.0], [-1.618, 2.802, 0.0], [0.0, 0.0, 5.211]], "supercell_ang": [[0.0, 0.0, 10.422], [0.0, 11.207, 0.0], [-9.705, -5.603, 0.0]], "atoms": ["O* 0.00 0.00 0.00 → -1.62 0.47 -0.26", "Zn* -1.27 -1.15 0.79 → -1.62 -1.09 0.75", "Zn* 0.02 1.87 0.65 → -0.20 1.93 0.56", "Zn* 0.02 0.00 -1.99 → -0.16 0.05 -2.07", "Zn* 1.66 -0.95 0.63 → 1.99 -1.16 0.80", "Zn* -3.24 2.26 0.79 → -3.05 1.93 0.56", "Zn -3.24 -0.01 -2.44 → -3.09 0.05 -2.07", "O -1.61 2.79 0.00 → -1.62 3.08 -0.06", "O -1.61 -0.95 -2.59 → -1.62 -1.04 -2.68", "Zn -1.60 2.80 -1.99 → -1.62 2.90 -2.02", "O -3.24 1.88 -2.59 → -3.22 1.89 -2.60", "O 0.00 1.86 -2.59 → -0.03 1.89 -2.60", "O 1.61 -0.94 2.60 → 1.61 -0.95 2.64", "O 1.61 -0.95 -2.60 → 1.52 -0.88 -2.49", "O 0.00 1.86 2.61 → -0.03 1.82 2.52", "O 1.62 2.79 0.00 → 1.54 2.68 0.01", "O 3.23 -0.01 -0.03 → 3.28 -0.05 -0.01", "O 1.60 -2.81 0.00 → 1.65 -2.84 0.01", "O -1.63 -0.94 2.65 → -1.62 -1.00 2.65", "O -1.63 -2.83 0.00 → -1.62 -2.84 0.01", "Zn 0.03 0.02 3.28 → -0.01 0.00 3.26"]}, "run_times": ["r²SCAN relaxation of the crystal, in the DFT code (4 atoms): 12 s on 16 vCPUs (AMD EPYC).", "r²SCAN relaxation, in the DFT code, 4 runs (95 to 299 atoms): 18 to 154 s each on 16 vCPUs (AMD EPYC).", "r²SCAN elastic band, in the DFT code, 2 runs (95 to 299 atoms): 60 to 492 s each on 32 vCPUs (AMD EPYC).", "r²SCAN single point, in the DFT code, 4 runs (95 to 299 atoms): 23 to 275 s each on 16 vCPUs (AMD EPYC).", "HSE06 single point, in the DFT code, 2 runs (95 atoms): 131 to 142 s each on 16 vCPUs (AMD EPYC).", "RPA+ single point on r²SCAN's orbitals, in the DFT code, 2 runs (95 atoms): 1,836 to 1,859 s each on 32 vCPUs (AMD EPYC).", "RPA+ single point on HSE06's orbitals, in the DFT code, 2 runs (95 atoms): 2,122 to 2,377 s each on 32 vCPUs (AMD EPYC).", "CCSD(T) within RPA+ single point on HSE06's orbitals, in the DFT code, 2 runs (95 atoms): 4,761 to 5,026 s each on 32 vCPUs (AMD EPYC)."]}